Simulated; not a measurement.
{"reaction": "Ta(CH3O)5 + Si2H6 → Ta(CH3O)4(SiH3) + SiH3OCH3", "what": "Silylation in the gas: CH3O on Ta changes places with SiH3 on the Si of Si2H6.", "about": "One reaction of two uncharged molecules in the gas. The first is a precursor for atomic layer or chemical vapour deposition, a fragment of one or the product of its earlier exchanges, and the other a co-reactant, etchant, by-product or radical that it may meet. Such reactions run where doses overlap, and are only analogues of those on a surface. The reaction was listed by rule, so the same pair may react faster in another way, and its molecules may never have been made. Each is taken as a monomer, though some, such as BH3 and many of Al's, dimerise. Formulas show which atoms are joined, and no multiple bonds.", "method": {"program": "PySCF 2.15.1, in Gaussian basis sets with density fitting. Elements beyond Kr have scalar-relativistic core potentials, and lighter ones no relativity.", "search": "The learned potential OrbMol-v2 searched each molecule's shapes, conformers and spins. It sought the path from random guesses with the bonds half made, and by drawing the free molecules together, and followed each saddle down on both sides. Isomers of one complex are taken to interconvert freely.", "structures": "The lowest few forms of each molecule and the lowest path's saddles were relaxed in ωB97X-D3(BJ), in def2-TZVP with def2-SVP on C and H. So were that path's intermediates, and the reactants' complex and the deepest one where the potential binds them by over 34 kJ/mol, in one whole spin. That functional also gave the harmonic vibrations (by finite differences), the dipoles, the Mayer bond orders and the Hirshfeld charges, whose free atoms are spherical, spin-restricted Hartree–Fock ones.", "energies": "Single points on those structures in def2-TZVPD, with no counterpoise correction. ωB97M-V is the main method, and each molecule has the spin that is lowest in it. Open shells are unrestricted, and so is a singlet saddle, pair's complex or molecule with a partly filled d shell, where ωB97X-D3(BJ) finds that lower. Those states were tested for stability only in that functional, from which the others start. The d⁰ molecules of Cr, Ru and Os were tested too, unless a doubt says otherwise, but are taken as open shells only where all four functionals prefer that by 8 kJ/mol or more, since exact exchange favours it. Other singlet molecules are restricted and untested. r²SCAN has no exact exchange, and usually puts barriers too low. Spin–orbit coupling is left out, but for the levels of free O, OH and halogen atoms, which are from separate first-order PBE0 runs in our DFT code.", "thermal_terms": "Ideal gases at 1 bar, of rigid rotors with unscaled harmonic vibrations, each in one conformer. The entropy of modes under about 100 cm⁻¹ is damped by Grimme's formula. All the methods share these terms.", "rates": "Transition-state theory from the free reactants over each saddle, with Eckart's tunnelling. That is in series with their meeting, as hard spheres 5 Å across, and with the products' parting, by detailed balance with such a meeting (or for a single product, with its falling apart at kT/h). They're forward rates, in the limit of high pressure, with any complex in a steady state. An error of 10 kJ/mol changes one eightfold at 300 °C. The shared entropies' error can be tenfold too, and isn't in the spread."}, "known_errors": ["Against measurements on small molecules, ωB97M-V missed three of our five marks. Its reaction enthalpies are off by 7 kJ/mol on average (8%) in 27 cases with no transition metal, which passed, and by 20 (24%) in 14 with one, which missed. Its 16 rates of abstraction are off threefold on average, which passed. Its 12 other rates are off twentyfold, and their changes between like cases by 106%, which missed. The worst are its only two of transition metals: Ti(NMe2)4 with NH3 is ten million times too slow, for no known reason, and Fe(CO)4 with H2, which changes spin, 20,000 times too fast. Its 20 activation energies are off by 7 kJ/mol (42%), which missed. In that order CCSD(T), which lacks that Ti case, is off by 6%, 16%, elevenfold, eightfold and 21%. Four more cases have no calculated rate. Nearly all the rates are of silanes and germanes, and none is of Mo, W, Ru, Rh or Ir, nor of an exchange between centres, a silylation, an addition to an oxo or a transfer of O.", "In 47 random cases with a rate, most of them small, a separate search from other random starts gave one over ten times higher in 1 (2%), by 300,000 times, and over ten times lower in 2.", "DFT refines only the potential's lowest saddle for a stage, unless that fails. "], "molecules": {"Ta(CH3O)5": {"spin": "singlet", "reacting_bonds": ["Ta–O 1.92 Å, order 1.05"], "charges_e": ["Ta +0.87"], "dipole_D": 1.15, "symmetry_number": 1}, "Si2H6": {"spin": "singlet", "reacting_bonds": ["Si–Si 2.33 Å, order 0.95"], "charges_e": ["Si +0.20"], "dipole_D": 0.0, "symmetry_number": 6}, "Ta(CH3O)4(SiH3)": {"spin": "singlet", "reacting_bonds": ["Ta–Si 2.63 Å, order 0.97"], "charges_e": ["Ta +0.72"], "dipole_D": 2.35, "symmetry_number": 1}, "SiH3OCH3": {"spin": "singlet", "reacting_bonds": ["Si–O 1.65 Å, order 1.13"], "charges_e": ["Si +0.38"], "dipole_D": 1.22, "symmetry_number": 1}}, "reaction_enthalpy_at_298_K_kJ_mol": {"ωB97M-V": 35.5, "PW6B95-D3(BJ)": 35.6, "PBE0-D3(BJ)": 39.6, "r²SCAN-D4": 44.9, "range": "9.4 kJ/mol, 24% of their mean size", "signs": "agree"}, "of_which_zero_point_kJ_mol": 2.6, "reaction_entropy_at_298_K_J_mol_K": 15.3, "ωB97M-V_reaction_free_energy_at_1_bar_kJ_mol": {"100 °C": 30.0, "200 °C": 29.0, "300 °C": 28.1, "400 °C": 27.3}, "paths": [{"whole_spin": "singlet", "tries": 224, "path": "The lowest found. A lower one may exist.", "stages": [{"saddle_between": "the reactants' complex and the products' complex, by descents in DFT", "imaginary_mode_cm-1": "179i", "enthalpy_over_the_free_reactants_at_298_K_kJ_mol": {"ωB97M-V": 75.1, "PW6B95-D3(BJ)": 65.5, "PBE0-D3(BJ)": 73.7, "r²SCAN-D4": 75.4, "range": "9.9 kJ/mol, 14% of their mean size", "signs": "agree"}, "of_which_zero_point_kJ_mol": 8.7, "entropy_at_298_K_J_mol_K": -193.7, "parting": ["Ta–O 2.14 Å, order 0.47", "Si–Si 2.51 Å, order 0.74"], "forming": ["Ta–Si 2.87 Å, order 0.33", "Si–O 1.83 Å, order 0.60"], "other_bonds_between_the_two": ["Ta–H 2.27 Å, order 0.18"], "charge_on_the_first_reactants_atoms_e": 0.21, "structure_Å": "Ta 0.00 0.00 0.00; C -2.51 1.94 -0.24; H -2.13 2.62 0.53; H -3.53 1.61 0.03; H -2.56 2.48 -1.20; O -1.68 0.81 -0.35; C 3.09 -0.22 -0.56; H 2.95 -0.80 -1.49; H 3.40 0.81 -0.81; H 3.89 -0.68 0.04; O 1.89 -0.21 0.18; C -0.38 1.02 2.99; H 0.27 0.27 3.46; H -1.40 0.63 2.92; H -0.37 1.94 3.60; O 0.07 1.33 1.67; C 0.08 -2.61 1.49; H 1.15 -2.49 1.72; H -0.43 -3.07 2.35; H -0.02 -3.27 0.61; O -0.51 -1.35 1.22; C -0.83 -1.16 -2.75; H -0.32 -0.65 -3.58; H -0.97 -2.22 -3.01; H -1.82 -0.69 -2.60; O -0.06 -1.05 -1.58; Si 0.91 2.56 -0.94; H -0.16 3.54 -1.25; H 0.48 1.35 -1.77; H 2.14 2.98 -1.66; Si 1.61 2.30 1.46; H 2.98 2.55 0.85; H 2.13 1.63 2.70; H 1.14 3.66 1.85"}], "lowest_complexes_found": [{"what": "the products' complex", "enthalpy_over_the_free_reactants_at_298_K_kJ_mol": {"ωB97M-V": -13.2, "PW6B95-D3(BJ)": -11.3, "PBE0-D3(BJ)": -0.3, "r²SCAN-D4": 6.3, "range": "19.5 kJ/mol, of values near zero", "signs": "differ"}, "entropy_at_298_K_J_mol_K": -187.9, "parting": ["Ta–O 2.18 Å, order 0.41", "Si–Si 3.60 Å, order 0.00"], "forming": ["Ta–Si 2.69 Å, order 0.95", "Si–O 1.75 Å, order 0.75"], "other_bonds_between_the_two": ["O–Si 1.96 Å, order 0.50"], "charge_on_the_first_reactants_atoms_e": 0.26}]}], "rates": {"°C": [100, 200, 300, 400], "log10_rate_constant_cm3_per_molecule_and_s": {"ωB97M-V": [-27.1, -24.7, -23.1, -22.0], "PW6B95-D3(BJ)": [-25.7, -23.6, -22.2, -21.2], "PBE0-D3(BJ)": [-26.9, -24.5, -23.0, -21.9], "r²SCAN-D4": [-27.1, -24.7, -23.1, -22.0], "range": [1.4, 1.1, 0.9, 0.8]}, "ωB97M-V_log10_chance_per_collision": [-17.5, -15.2, -13.7, -12.6], "ωB97M-V_limited_at_300_°C_by": "a saddle", "ωB97M-V_tunnelling_factor_at_the_highest_saddle": [1.0, 1.0, 1.0, 1.0]}, "run_times": ["search over shapes, conformers and spins, with the learned potential OrbMol-v2, 2 runs (25 to 26 atoms): 108 to 218 s each on 16 vCPUs (AMD EPYC).", "ωB97X-D3(BJ) relaxations and vibrations, and single points in four functionals, in PySCF, 2 runs (25 to 26 atoms): 1,945 to 2,160 s each on 16 vCPUs (AMD EPYC).", "search over shapes, conformers and spins, with the learned potential OrbMol-v2, 2 runs (8 to 9 atoms): 16 to 20 s each on 4 vCPUs (AMD EPYC, Intel Xeon).", "ωB97X-D3(BJ) relaxations and vibrations, and single points in four functionals, in PySCF, 2 runs (8 to 9 atoms): 60 to 119 s each on 4 vCPUs (AMD EPYC, Intel Xeon).", "search for a reaction's path, with the learned potential OrbMol-v2, 2 runs (34 atoms): 2,469 to 2,607 s each on 16 vCPUs (AMD EPYC).", "ωB97X-D3(BJ) saddle search and vibrations, and single points in four functionals, in PySCF (34 atoms): 7,215 s on 32 vCPUs (AMD EPYC).", "ωB97X-D3(BJ) relaxation of a complex, its vibrations, and single points in four functionals, in PySCF (34 atoms): 5,457 s on 32 vCPUs (AMD EPYC)."]}